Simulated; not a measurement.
{"material": "F-43m InAs(110) on Pnma CaH₂(001)", "family": "junctions of semiconductors and insulators", "design": {"substrate": "CaH2", "film": "InAs", "fit": 1}, "method": "One abrupt interface between two stoichiometric slabs in vacuum, at 0 K, with the film strained to the substrate. Indices are on the axes of each space group's standard setting. Each crystal was relaxed beforehand in r²SCAN+rVV10 in VASP. The learned potential PET-MAD ranked its faces and endings, and with D3 chose the arrangement, and but for magnetic metals and some other magnets set the film's thinning and inner displacements and each slab's far face, which DFT holds as they are. r²SCAN+rVV10 in our DFT code (PAW, 480 eV, dipole correction) relaxed up to 6 Å on each side of the interface, and the same atoms of each slab alone, for up to three pairs of endings. The values are those of the pair with the highest work of separation less the cost of its two cuts, which is the potential's less what the bare slabs gain in DFT. Band edges are those of the unstrained bulk crystals in HSE06, plus any spin–orbit shift from r²SCAN in VASP, lined up by the atoms' potentials in each slab's middle, and followed to the interface along any field there.", "check_against_measurements": {"summary": "The valence offsets were compared with published measurements on 103 pairs, whatever face was measured, and the conduction offsets on 40, many of them derived from measured gaps. They were 0.91 and 0.93 eV off (root mean square). Half of the valence offsets were within 0.38 eV, but 19 missed by over 1 eV, and the worst by 3.9 eV. Sorted afterwards, those with a face that is said to be made neutral by a partly filled plane, or with a warning of a field, did no better than predicting no change, and those with a gap of over 6 eV were about 1.2 eV off. The work and the dipole are unchecked. About a fifth of the library was added after this comparison: most of its magnets, ordered alloys and semimetals, every crystal of over 24 atoms, and those with Pr, Nd or a noble gas.", "properties": {"valence offset": {"bar": "missed, with a mean error in a change of 0.92 eV, against a bar of 0.35 and 1.76 for predicting no change", "least_change_taken_as_resolved": "0.95 eV"}, "conduction offset": {"bar": "missed, with a mean error in a change of 0.70 eV, against a bar of 0.35 and 1.42 for predicting no change", "least_change_taken_as_resolved": "0.95 eV"}}}, "known_limit": "Our DFT code often warns that a k-mesh, which is shifted off Γ, lacks the crystal's symmetry. For 107 bulk crystals with that warning, the HSE06 gaps were within 0.1 eV of VASP's. Its effect on the slabs is untested.", "warnings": ["Nothing tests how far the two crystals would react in time, or whether this interface could be grown. Other faces, endings or oxygen contents can give very different values."], "caution": "Some of these results are doubtful; see the notes after them.", "substrate": {"formula": "CaH2", "space_group": "Pnma", "lattice_lengths_A": [5.885, 3.543, 6.763], "face": "(001)", "cells_in_the_ending": 1, "outer_planes_before_relaxing": "H, CaH at 0.6 Å, CaH at 1.8 Å, H at 2.4 Å", "on_the_relaxed_bare_face": "each element's outermost atom lies at a depth of 0.0 Å for H and 0.5 Å for Ca", "hse06_gap_eV": 4.13, "r2scan_rvv10_gap_without_spin_orbit_coupling_eV": 3.54, "spin_orbit_coupling_included": false, "bare_ionisation_energy_eV": 5.18, "bare_electron_affinity_eV": 1.05}, "film": {"formula": "InAs", "space_group": "F-43m", "lattice_lengths_A": [6.088, 6.088, 6.088], "face": "(110)", "cells_in_the_ending": 1, "outer_planes_before_relaxing": "InAs, InAs at 2.2 Å", "on_the_relaxed_bare_face": "each element's outermost atom lies at a depth of 0.0 Å for As and 0.7 Å for In", "note": "The lattice lengths are the unstrained crystal's, and the bare levels the strained film's.", "hse06_gap_eV": 0.29, "r2scan_rvv10_gap_without_spin_orbit_coupling_eV": 0.12, "spin_orbit_coupling_included": true, "bare_ionisation_energy_eV": 5.12, "bare_electron_affinity_eV": 4.82}, "fit": "4 cells of InAs(110) on 5 of CaH₂(001), with [001] along [100], in 104.2 Å² and 268 atoms; the film is strained by +2.9% and −3.3% in the plane and +0.9% along its normal", "values": {"valence_offset_eV": 1.93, "conduction_offset_eV": -1.91, "work_of_separation_J_per_m2": 0.86, "shortest_distance_across_A": 1.93, "interface_dipole_eV": 1.86, "alignment": "straddling (type I), with the lower conduction edge in InAs and the higher valence edge in InAs"}, "standard_errors": {}, "definitions": {"valence_offset_eV": "The film's valence edge less the substrate's.", "conduction_offset_eV": "The film's conduction edge less the substrate's.", "work_of_separation_J_per_m2": "The energy to part the interface into two relaxed slabs, with the film still strained.", "shortest_distance_across_A": "The shortest distance between an atom of the substrate and one of the film.", "interface_dipole_eV": "How far joining raises the film's levels against the substrate's, from where a common vacuum level puts them."}, "search": ["the learned potential PET-MAD, with D3's dispersion, relaxed 32 placings, and has a work of separation of 0.86 J/m² for this one", "CaH₂ ends, before relaxing and in one cell of its face, in H, CaH at 0.6 Å, CaH at 1.8 Å, H at 2.4 Å", "InAs ends, before relaxing and in one cell of its face, in InAs, InAs at 2.2 Å"], "other_endings": [], "bonding": "shortest distance across 1.93 Å (In–H, the film's atom first); contacts within 1.17 times their covalent radii and 0.7 Å of both atoms' shortest: In–H 3.8 per nm² at 1.93–1.99 Å, As–Ca 4.8 per nm² at 2.87–3.13 Å", "structure": {"cell_A": [[0.0, 5.885, 0.0], [-17.714, 0.0, 0.0], [0.0, 0.0, 56.0]], "symbols": "H Ca H H Ca H H Ca H H Ca H H Ca H H Ca H H Ca H H Ca H H Ca H H Ca H H Ca H H Ca H H Ca H H Ca H H Ca H H Ca H H Ca H H Ca H H Ca H H Ca H H Ca H H Ca H H Ca H H Ca H H Ca H H Ca H H Ca H H Ca H H Ca H H Ca H H Ca H H Ca H H Ca H H Ca H H Ca H H Ca H H Ca H H Ca H H Ca H H Ca H H Ca H H Ca H H Ca H H Ca H H Ca H H Ca H H Ca H H Ca H H Ca H H Ca H H Ca H H Ca H H Ca H H Ca H H Ca H H Ca H H Ca H H Ca H H Ca H H Ca H In As In As In As In As In As In As In As In As In As In As In As In As In As In As In As In As In As In As In As In As In As In As In As In As In As In As In As In As In As In As In As In As In As In As In As In As In As In As In As In As In As In As In As In As", "substrate_atoms": 180, "positions_from_the_learned_potential_A": [[-11.52, 3.16, 6.58], [-13.28, 4.4, 7.06], [-13.29, 0.76, 7.03], [-11.51, 5.1, 8.2], [-11.52, 1.44, 8.3], [-13.29, 3.07, 8.9], [-13.28, 0.14, 9.81], [-11.51, 4.36, 10.27], [-11.51, 2.08, 10.51], [-13.29, 3.79, 11.47], [-13.29, 1.53, 11.74], [-11.51, 5.73, 12.17], [-11.51, 2.78, 13.17], [-13.29, 4.47, 13.6], [-13.29, 0.85, 13.87], [-11.51, 5.04, 14.85], [-11.51, 1.41, 15.12], [-13.29, 3.1, 15.55], [-13.29, 0.16, 16.55], [-11.51, 4.35, 16.98], [-11.51, 2.1, 17.25], [-13.29, 3.79, 18.23], [-13.29, 1.53, 18.5], [-11.51, 5.73, 18.93], [-11.51, 2.78, 19.93], [-13.29, 4.47, 20.36], [-13.27, 0.85, 20.62], [-11.51, 5.04, 21.63], [-11.51, 1.47, 21.89], [-13.39, 3.09, 22.25], [-13.32, 0.27, 23.27], [-11.52, 4.54, 23.87], [-11.51, 2.3, 23.95], [-13.36, 3.86, 24.87], [-13.19, 1.72, 25.26], [-11.52, 0.28, 25.45], [-7.97, 3.16, 6.58], [-9.74, 4.4, 7.06], [-9.75, 0.76, 7.03], [-7.97, 5.1, 8.2], [-7.97, 1.44, 8.3], [-9.75, 3.07, 8.9], [-9.74, 0.14, 9.81], [-7.97, 4.36, 10.27], [-7.97, 2.08, 10.51], [-9.74, 3.79, 11.47], [-9.74, 1.53, 11.74], [-7.97, 5.73, 12.17], [-7.97, 2.78, 13.17], [-9.74, 4.47, 13.6], [-9.74, 0.85, 13.87], [-7.97, 5.04, 14.85], [-7.97, 1.41, 15.12], [-9.74, 3.1, 15.55], [-9.74, 0.16, 16.55], [-7.97, 4.35, 16.98], [-7.97, 2.1, 17.25], [-9.74, 3.79, 18.23], [-9.74, 1.53, 18.5], [-7.97, 5.73, 18.93], [-7.97, 2.78, 19.93], [-9.74, 4.47, 20.36], [-9.75, 0.85, 20.62], [-7.96, 5.05, 21.59], [-7.99, 1.42, 21.87], [-9.64, 3.09, 22.25], [-9.71, 0.27, 23.27], [-7.98, 4.36, 23.71], [-7.99, 2.08, 24.05], [-9.68, 3.86, 24.87], [-9.84, 1.73, 25.26], [-8.56, 0.01, 26.05], [-4.43, 3.16, 6.58], [-6.2, 4.4, 7.06], [-6.2, 0.76, 7.03], [-4.43, 5.1, 8.2], [-4.43, 1.44, 8.3], [-6.2, 3.07, 8.9], [-6.2, 0.14, 9.81], [-4.43, 4.36, 10.27], [-4.43, 2.08, 10.51], [-6.2, 3.79, 11.47], [-6.2, 1.53, 11.74], [-4.43, 5.73, 12.17], [-4.43, 2.78, 13.17], [-6.2, 4.47, 13.6], [-6.2, 0.85, 13.87], [-4.43, 5.04, 14.85], [-4.43, 1.41, 15.12], [-6.2, 3.1, 15.55], [-6.2, 0.16, 16.55], [-4.43, 4.35, 16.98], [-4.43, 2.1, 17.25], [-6.2, 3.79, 18.23], [-6.2, 1.53, 18.5], [-4.43, 5.73, 18.93], [-4.43, 2.78, 19.93], [-6.2, 4.47, 20.36], [-6.21, 0.84, 20.63], [-4.43, 5.05, 21.58], [-4.44, 1.4, 21.84], [-6.16, 3.06, 22.26], [-6.22, 0.18, 23.31], [-4.43, 4.32, 23.67], [-4.43, 2.04, 24.02], [-6.16, 3.77, 24.77], [-6.22, 1.6, 25.21], [-4.62, 5.83, 25.95], [-0.89, 3.16, 6.58], [-2.66, 4.4, 7.06], [-2.66, 0.76, 7.03], [-0.89, 5.1, 8.2], [-0.89, 1.44, 8.3], [-2.66, 3.07, 8.9], [-2.66, 0.14, 9.81], [-0.89, 4.36, 10.27], [-0.89, 2.08, 10.51], [-2.66, 3.79, 11.47], [-2.66, 1.53, 11.74], [-0.89, 5.73, 12.17], [-0.89, 2.78, 13.17], [-2.66, 4.47, 13.6], [-2.66, 0.85, 13.87], [-0.89, 5.04, 14.85], [-0.89, 1.41, 15.12], [-2.66, 3.1, 15.55], [-2.66, 0.16, 16.55], [-0.89, 4.35, 16.98], [-0.89, 2.1, 17.25], [-2.66, 3.79, 18.23], [-2.66, 1.53, 18.5], [-0.89, 5.73, 18.93], [-0.89, 2.78, 19.93], [-2.66, 4.47, 20.36], [-2.66, 0.83, 20.62], [-0.88, 5.05, 21.58], [-0.88, 1.4, 21.84], [-2.66, 3.05, 22.24], [-2.66, 0.15, 23.26], [-0.89, 4.32, 23.67], [-0.88, 2.03, 24.03], [-2.66, 3.75, 24.75], [-2.66, 1.5, 25.16], [-0.71, 5.83, 25.94], [-15.06, 3.16, 6.58], [-16.83, 4.4, 7.06], [-16.83, 0.76, 7.03], [-15.06, 5.1, 8.2], [-15.06, 1.44, 8.3], [-16.83, 3.07, 8.9], [-16.83, 0.14, 9.81], [-15.06, 4.36, 10.27], [-15.06, 2.08, 10.51], [-16.83, 3.79, 11.47], [-16.83, 1.53, 11.74], [-15.06, 5.73, 12.17], [-15.06, 2.78, 13.17], [-16.83, 4.47, 13.6], [-16.83, 0.85, 13.87], [-15.06, 5.04, 14.85], [-15.06, 1.41, 15.12], [-16.83, 3.1, 15.55], [-16.83, 0.16, 16.55], [-15.06, 4.35, 16.98], [-15.06, 2.1, 17.25], [-16.83, 3.79, 18.23], [-16.83, 1.53, 18.5], [-15.06, 5.73, 18.93], [-15.06, 2.78, 19.93], [-16.83, 4.47, 20.36], [-16.82, 0.84, 20.63], [-15.07, 5.05, 21.58], [-15.04, 1.41, 21.87], [-16.86, 3.06, 22.25], [-16.81, 0.18, 23.31], [-15.06, 4.35, 23.7], [-15.04, 2.08, 24.05], [-16.87, 3.77, 24.77], [-16.81, 1.59, 25.21], [-14.5, 0.01, 26.04], [-4.9, 4.37, 48.71], [-7.11, 3.13, 49.42], [-7.1, 1.87, 47.08], [-4.89, 0.42, 46.97], [-4.89, 4.78, 44.8], [-7.11, 3.32, 44.85], [-7.11, 1.86, 42.66], [-4.89, 0.41, 42.66], [-9.32, 4.8, 40.49], [-7.11, 3.35, 40.49], [-7.11, 1.86, 38.32], [-9.32, 0.41, 38.32], [-4.89, 4.8, 36.15], [-7.11, 3.35, 36.15], [-7.11, 1.86, 33.98], [-4.89, 0.41, 33.98], [-4.9, 4.8, 31.81], [-7.13, 3.38, 31.84], [-7.12, 1.88, 29.69], [-4.91, 0.42, 29.64], [-4.87, 4.69, 27.56], [-7.11, 3.21, 27.45], [-9.32, 4.37, 48.71], [-11.54, 3.13, 49.42], [-11.53, 1.87, 47.08], [-9.32, 0.42, 46.97], [-9.32, 4.78, 44.8], [-11.54, 3.32, 44.85], [-11.54, 1.86, 42.66], [-9.32, 0.41, 42.66], [-13.75, 4.8, 40.49], [-11.54, 3.35, 40.49], [-11.54, 1.86, 38.32], [-13.75, 0.41, 38.32], [-9.32, 4.8, 36.15], [-11.54, 3.35, 36.15], [-11.54, 1.86, 33.98], [-9.32, 0.41, 33.98], [-9.35, 4.83, 31.79], [-11.54, 3.35, 31.8], [-11.53, 1.96, 29.57], [-9.35, 0.45, 29.59], [-9.24, 4.78, 27.46], [-11.53, 3.36, 27.33], [-13.75, 4.37, 48.71], [-15.96, 3.13, 49.42], [-15.96, 1.87, 47.08], [-13.75, 0.42, 46.97], [-13.75, 4.78, 44.8], [-15.96, 3.32, 44.85], [-15.97, 1.86, 42.66], [-13.75, 0.41, 42.66], [-0.47, 4.8, 40.49], [-15.97, 3.35, 40.49], [-15.97, 1.86, 38.32], [-0.47, 0.41, 38.32], [-13.75, 4.8, 36.15], [-15.97, 3.35, 36.15], [-15.97, 1.86, 33.98], [-13.75, 0.41, 33.98], [-13.73, 4.83, 31.79], [-15.95, 3.38, 31.84], [-15.95, 1.88, 29.7], [-13.72, 0.45, 29.59], [-13.83, 4.78, 27.46], [-15.96, 3.21, 27.45], [-0.47, 4.37, 48.71], [-2.68, 3.13, 49.42], [-2.67, 1.87, 47.08], [-0.46, 0.42, 46.97], [-0.47, 4.78, 44.8], [-2.68, 3.32, 44.85], [-2.68, 1.86, 42.66], [-0.47, 0.41, 42.66], [-4.89, 4.8, 40.49], [-2.68, 3.35, 40.49], [-2.68, 1.86, 38.32], [-4.89, 0.41, 38.32], [-0.47, 4.8, 36.15], [-2.68, 3.35, 36.15], [-2.68, 1.86, 33.98], [-0.47, 0.41, 33.98], [-0.45, 4.8, 31.81], [-2.68, 3.37, 31.85], [-2.68, 1.86, 29.72], [-0.45, 0.42, 29.64], [-0.48, 4.69, 27.56], [-2.68, 3.18, 27.48]], "relaxed_positions_A": [[-11.52, 3.16, 6.58], [-13.28, 4.4, 7.06], [-13.29, 0.76, 7.03], [-11.51, 5.1, 8.2], [-11.52, 1.44, 8.3], [-13.29, 3.07, 8.9], [-13.28, 0.14, 9.81], [-11.51, 4.36, 10.27], [-11.51, 2.08, 10.51], [-13.29, 3.79, 11.47], [-13.29, 1.53, 11.74], [-11.51, 5.73, 12.17], [-11.51, 2.78, 13.17], [-13.29, 4.47, 13.6], [-13.29, 0.85, 13.87], [-11.51, 5.04, 14.85], [-11.51, 1.41, 15.12], [-13.29, 3.1, 15.55], [-13.29, 0.16, 16.55], [-11.51, 4.35, 16.98], [-11.51, 2.1, 17.25], [-13.29, 3.79, 18.23], [-13.29, 1.53, 18.5], [-11.51, 5.73, 18.93], [-11.51, 2.78, 19.93], [-13.29, 4.47, 20.36], [-13.27, 0.85, 20.63], [-11.51, 5.03, 21.66], [-11.51, 1.47, 21.89], [-13.39, 3.09, 22.27], [-13.33, 0.27, 23.3], [-11.52, 4.54, 23.9], [-11.52, 2.31, 23.96], [-13.37, 3.88, 24.91], [-13.2, 1.72, 25.25], [-11.52, 0.28, 25.48], [-7.97, 3.16, 6.58], [-9.74, 4.4, 7.06], [-9.75, 0.76, 7.03], [-7.97, 5.1, 8.2], [-7.97, 1.44, 8.3], [-9.75, 3.07, 8.9], [-9.74, 0.14, 9.81], [-7.97, 4.36, 10.27], [-7.97, 2.08, 10.51], [-9.74, 3.79, 11.47], [-9.74, 1.53, 11.74], [-7.97, 5.73, 12.17], [-7.97, 2.78, 13.17], [-9.74, 4.47, 13.6], [-9.74, 0.85, 13.87], [-7.97, 5.04, 14.85], [-7.97, 1.41, 15.12], [-9.74, 3.1, 15.55], [-9.74, 0.16, 16.55], [-7.97, 4.35, 16.98], [-7.97, 2.1, 17.25], [-9.74, 3.79, 18.23], [-9.74, 1.53, 18.5], [-7.97, 5.73, 18.93], [-7.97, 2.78, 19.93], [-9.74, 4.47, 20.36], [-9.75, 0.85, 20.63], [-7.96, 5.05, 21.6], [-7.99, 1.41, 21.87], [-9.64, 3.09, 22.28], [-9.7, 0.27, 23.3], [-7.98, 4.36, 23.71], [-7.99, 2.09, 24.06], [-9.67, 3.88, 24.92], [-9.84, 1.73, 25.26], [-8.53, 0.04, 26.08], [-4.43, 3.16, 6.58], [-6.2, 4.4, 7.06], [-6.2, 0.76, 7.03], [-4.43, 5.1, 8.2], [-4.43, 1.44, 8.3], [-6.2, 3.07, 8.9], [-6.2, 0.14, 9.81], [-4.43, 4.36, 10.27], [-4.43, 2.08, 10.51], [-6.2, 3.79, 11.47], [-6.2, 1.53, 11.74], [-4.43, 5.73, 12.17], [-4.43, 2.78, 13.17], [-6.2, 4.47, 13.6], [-6.2, 0.85, 13.87], [-4.43, 5.04, 14.85], [-4.43, 1.41, 15.12], [-6.2, 3.1, 15.55], [-6.2, 0.16, 16.55], [-4.43, 4.35, 16.98], [-4.43, 2.1, 17.25], [-6.2, 3.79, 18.23], [-6.2, 1.53, 18.5], [-4.43, 5.73, 18.93], [-4.43, 2.78, 19.93], [-6.2, 4.47, 20.36], [-6.2, 0.84, 20.64], [-4.43, 5.04, 21.59], [-4.44, 1.4, 21.84], [-6.16, 3.06, 22.28], [-6.22, 0.17, 23.34], [-4.43, 4.32, 23.67], [-4.43, 2.04, 24.05], [-6.16, 3.78, 24.79], [-6.24, 1.59, 25.21], [-4.62, 5.83, 26.0], [-0.89, 3.16, 6.58], [-2.66, 4.4, 7.06], [-2.66, 0.76, 7.03], [-0.89, 5.1, 8.2], [-0.89, 1.44, 8.3], [-2.66, 3.07, 8.9], [-2.66, 0.14, 9.81], [-0.89, 4.36, 10.27], [-0.89, 2.08, 10.51], [-2.66, 3.79, 11.47], [-2.66, 1.53, 11.74], [-0.89, 5.73, 12.17], [-0.89, 2.78, 13.17], [-2.66, 4.47, 13.6], [-2.66, 0.85, 13.87], [-0.89, 5.04, 14.85], [-0.89, 1.41, 15.12], [-2.66, 3.1, 15.55], [-2.66, 0.16, 16.55], [-0.89, 4.35, 16.98], [-0.89, 2.1, 17.25], [-2.66, 3.79, 18.23], [-2.66, 1.53, 18.5], [-0.89, 5.73, 18.93], [-0.89, 2.78, 19.93], [-2.66, 4.47, 20.36], [-2.66, 0.83, 20.63], [-0.89, 5.04, 21.59], [-0.88, 1.4, 21.84], [-2.66, 3.05, 22.26], [-2.66, 0.15, 23.3], [-0.89, 4.32, 23.67], [-0.88, 2.04, 24.05], [-2.66, 3.75, 24.75], [-2.66, 1.51, 25.18], [-0.71, 5.83, 26.0], [-15.06, 3.16, 6.58], [-16.83, 4.4, 7.06], [-16.83, 0.76, 7.03], [-15.06, 5.1, 8.2], [-15.06, 1.44, 8.3], [-16.83, 3.07, 8.9], [-16.83, 0.14, 9.81], [-15.06, 4.36, 10.27], [-15.06, 2.08, 10.51], [-16.83, 3.79, 11.47], [-16.83, 1.53, 11.74], [-15.06, 5.73, 12.17], [-15.06, 2.78, 13.17], [-16.83, 4.47, 13.6], [-16.83, 0.85, 13.87], [-15.06, 5.04, 14.85], [-15.06, 1.41, 15.12], [-16.83, 3.1, 15.55], [-16.83, 0.16, 16.55], [-15.06, 4.35, 16.98], [-15.06, 2.1, 17.25], [-16.83, 3.79, 18.23], [-16.83, 1.53, 18.5], [-15.06, 5.73, 18.93], [-15.06, 2.78, 19.93], [-16.83, 4.47, 20.36], [-16.83, 0.84, 20.63], [-15.07, 5.05, 21.59], [-15.04, 1.41, 21.87], [-16.87, 3.06, 22.28], [-16.81, 0.17, 23.34], [-15.06, 4.35, 23.7], [-15.04, 2.09, 24.05], [-16.87, 3.77, 24.79], [-16.79, 1.58, 25.2], [-14.52, 0.04, 26.08], [-4.89, 4.38, 48.73], [-7.1, 3.13, 49.44], [-7.1, 1.88, 47.1], [-4.89, 0.42, 46.99], [-4.89, 4.79, 44.82], [-7.1, 3.33, 44.87], [-7.11, 1.86, 42.68], [-4.89, 0.41, 42.68], [-9.32, 4.81, 40.51], [-7.11, 3.35, 40.51], [-7.11, 1.86, 38.34], [-9.32, 0.41, 38.34], [-4.89, 4.81, 36.17], [-7.11, 3.35, 36.17], [-7.11, 1.86, 34.0], [-4.89, 0.41, 34.0], [-4.9, 4.8, 31.83], [-7.13, 3.37, 31.86], [-7.14, 1.88, 29.7], [-4.91, 0.42, 29.67], [-4.88, 4.68, 27.59], [-7.1, 3.2, 27.46], [-9.32, 4.38, 48.73], [-11.53, 3.13, 49.44], [-11.53, 1.88, 47.1], [-9.31, 0.42, 46.99], [-9.32, 4.79, 44.82], [-11.53, 3.33, 44.87], [-11.53, 1.86, 42.68], [-9.32, 0.41, 42.68], [-13.75, 4.81, 40.51], [-11.53, 3.35, 40.51], [-11.53, 1.86, 38.34], [-13.75, 0.41, 38.34], [-9.32, 4.81, 36.17], [-11.53, 3.35, 36.17], [-11.53, 1.86, 34.0], [-9.32, 0.41, 34.0], [-9.35, 4.83, 31.8], [-11.53, 3.34, 31.81], [-11.53, 1.96, 29.57], [-9.35, 0.43, 29.61], [-9.23, 4.77, 27.45], [-11.53, 3.35, 27.33], [-13.75, 4.38, 48.73], [-15.96, 3.13, 49.44], [-15.96, 1.88, 47.1], [-13.74, 0.42, 46.99], [-13.75, 4.79, 44.82], [-15.96, 3.33, 44.87], [-15.96, 1.86, 42.68], [-13.75, 0.41, 42.68], [-0.46, 4.81, 40.51], [-15.96, 3.35, 40.51], [-15.96, 1.86, 38.34], [-0.46, 0.41, 38.34], [-13.75, 4.81, 36.17], [-15.96, 3.35, 36.17], [-15.96, 1.86, 34.0], [-13.75, 0.41, 34.0], [-13.72, 4.83, 31.8], [-15.94, 3.38, 31.86], [-15.93, 1.88, 29.7], [-13.72, 0.43, 29.61], [-13.83, 4.76, 27.46], [-15.96, 3.2, 27.46], [-0.46, 4.38, 48.73], [-2.68, 3.13, 49.44], [-2.67, 1.88, 47.1], [-0.46, 0.42, 46.99], [-0.46, 4.79, 44.82], [-2.68, 3.33, 44.87], [-2.68, 1.86, 42.68], [-0.46, 0.41, 42.68], [-4.89, 4.81, 40.51], [-2.68, 3.35, 40.51], [-2.68, 1.86, 38.34], [-4.89, 0.41, 38.34], [-0.46, 4.81, 36.17], [-2.68, 3.35, 36.17], [-2.68, 1.86, 34.0], [-0.46, 0.41, 34.0], [-0.45, 4.8, 31.83], [-2.68, 3.37, 31.87], [-2.68, 1.87, 29.74], [-0.45, 0.42, 29.67], [-0.48, 4.67, 27.6], [-2.68, 3.2, 27.5]], "largest_force_eV_per_A": 0.065}, "notes_on_the_results": {"warnings": ["r²SCAN all but closes InAs's gap, so its edges are less sure."]}, "run_times": ["structure search with the learned potential PET-MAD and D3 (268 atoms): 526 s on 16 vCPUs (AMD EPYC).", "r²SCAN+rVV10 potentials and edges of a bulk crystal in our DFT code, 2 runs (2 to 12 atoms): 4 s each on 16 vCPUs (AMD EPYC).", "HSE06 band edges of a bulk crystal in our DFT code, 2 runs (2 to 12 atoms): 5 to 6 s each on 16 vCPUs (AMD EPYC).", "r²SCAN+rVV10 relaxation of a slab in our DFT code, 3 runs (88 to 268 atoms): 284 to 940 s each on 16 vCPUs (Intel Xeon).", "r²SCAN+rVV10 single point of a slab in our DFT code, 3 runs (88 to 268 atoms): 105 to 938 s each on 16 vCPUs (Intel Xeon)."]}